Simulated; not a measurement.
{"series": "Adsorption of the hydrogen halides on bare monoclinic ZrO₂(-111)", "what_changes": "the halogen", "about": "These values are gathered from the members' own records, and the series may have further members that aren't given here. A pair of members is compared in the methods that have both. The methods disagree on it if two put it in opposite orders, each by more than any stated margin, and it's otherwise too close to tell if one is within that margin. Signs are counted likewise. A percentage is null where the mean size is within the margin. Agreement between methods doesn't show that they're right.", "quantities": [{"quantity": "adsorption energy, in eV", "methods_and_checks": ["Plane-wave PAW DFT, with one adsorbate in a periodic slab's cell. A learned potential proposed the poses, r²SCAN+rVV10 relaxed the best, and the other functionals took its lowest structure, which they relaxed again on metals and left as it was elsewhere, so another form may be lower in them. Each value is for the lowest structure found in which the adsorbate stays whole, counted from the clean slab and the free adsorbate, and is negative for binding. A member that reacted in every start, or in effect in its lowest structure, is missing. Reactions weren't searched for and no barrier was calculated, so a member with no remark on a lower product may be only metastable too. Members can also differ in their cell, as each one's coverage shows, and unlike surfaces in their slab's thickness and in how fully they're ended."], "members": [{"member": "HF", "note": "0.8 per nm²; F bonded to the surface's Zr at 2.45 Å, hydrogen-bonded; the search also met a lower product of a reaction, at -2.10 eV in r²SCAN+rVV10; its class is unchecked against measurements", "r²SCAN+rVV10": -0.43, "rev-vdW-DF2": -0.31, "RPBE-D3": -0.19, "HSE06-D3": -0.33, "ωB97M-V": -0.33}, {"member": "HBr", "note": "0.8 per nm²; Br bonded to the surface's Zr at 3.09 Å; the search also met a lower product of a reaction, at -2.24 eV in r²SCAN+rVV10; its class is unchecked against measurements", "r²SCAN+rVV10": -0.47, "rev-vdW-DF2": -0.39, "RPBE-D3": -0.33, "HSE06-D3": -0.51, "ωB97M-V": -0.48}, {"member": "HI", "note": "0.8 per nm²; I bonded to the surface's Zr at 3.37 Å; the search also met a lower product of a reaction, at -2.22 eV in r²SCAN+rVV10; its class is unchecked against measurements", "r²SCAN+rVV10": -0.53, "rev-vdW-DF2": -0.45, "RPBE-D3": -0.4, "HSE06-D3": -0.63, "ωB97M-V": -0.56}], "agreement": {"margin": 0.05, "all methods": {"on_each_member's_sign": {"agree": 3, "disagree": 0}, "on_each_pair's_order": {"agree": 2, "disagree": 0, "too_close_to_tell": 1}}, "rev-vdW-DF2 against r²SCAN+rVV10": {"on_each_member's_sign": {"agree": 3, "disagree": 0}, "on_each_pair's_order": {"agree": 2, "disagree": 0, "too_close_to_tell": 1}, "mean_difference": 0.0933, "mean_absolute_difference_as_percent_of_the_mean_size": 19.6, "mean_absolute_difference_in_changes_between_members_as_percent_of_their_mean_size": 40.0}, "RPBE-D3 against r²SCAN+rVV10": {"on_each_member's_sign": {"agree": 3, "disagree": 0}, "on_each_pair's_order": {"agree": 2, "disagree": 0, "too_close_to_tell": 1}, "mean_difference": 0.17, "mean_absolute_difference_as_percent_of_the_mean_size": 35.7, "mean_absolute_difference_in_changes_between_members_as_percent_of_their_mean_size": 110.0}, "HSE06-D3 against r²SCAN+rVV10": {"on_each_member's_sign": {"agree": 3, "disagree": 0}, "on_each_pair's_order": {"agree": 2, "disagree": 0, "too_close_to_tell": 1}, "mean_difference": -0.0133, "mean_absolute_difference_as_percent_of_the_mean_size": 16.8, "mean_absolute_difference_in_changes_between_members_as_percent_of_their_mean_size": 200.0}, "ωB97M-V against r²SCAN+rVV10": {"on_each_member's_sign": {"agree": 3, "disagree": 0}, "on_each_pair's_order": {"agree": 2, "disagree": 0, "too_close_to_tell": 1}, "mean_difference": 0.02, "mean_absolute_difference_as_percent_of_the_mean_size": 9.8, "mean_absolute_difference_in_changes_between_members_as_percent_of_their_mean_size": 130.0}}}]}